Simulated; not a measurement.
{"material": "P3₁21 Te(10-10) on P-1 HfZrO₄(110) [baddeleyite (110)]", "family": "junctions of semiconductors and insulators", "design": {"substrate": "HfZrO4", "film": "Te", "fit": 1}, "method": "One abrupt interface between two stoichiometric slabs in vacuum, at 0 K, with the film strained to the substrate. Indices are on the axes of each space group's standard setting. Each crystal was relaxed beforehand in r²SCAN+rVV10 in VASP. The learned potential PET-MAD ranked its faces and endings, and with D3 chose the arrangement, and but for magnetic metals and some other magnets set the film's thinning and inner displacements and each slab's far face, which DFT holds as they are. r²SCAN+rVV10 in our DFT code (PAW, 480 eV, dipole correction) relaxed up to 6 Å on each side of the interface, and the same atoms of each slab alone, for up to three pairs of endings. The values are those of the pair with the highest work of separation less the cost of its two cuts, which is the potential's less what the bare slabs gain in DFT. Band edges are those of the unstrained bulk crystals in HSE06, plus any spin–orbit shift from r²SCAN in VASP, lined up by the atoms' potentials in each slab's middle, and followed to the interface along any field there.", "check_against_measurements": {"summary": "The valence offsets were compared with published measurements on 103 pairs, whatever face was measured, and the conduction offsets on 40, many of them derived from measured gaps. They were 0.91 and 0.93 eV off (root mean square). Half of the valence offsets were within 0.38 eV, but 19 missed by over 1 eV, and the worst by 3.9 eV. Sorted afterwards, those with a face that is said to be made neutral by a partly filled plane, or with a warning of a field, did no better than predicting no change, and those with a gap of over 6 eV were about 1.2 eV off. The work and the dipole are unchecked. About a fifth of the library was added after this comparison: most of its magnets, ordered alloys and semimetals, every crystal of over 24 atoms, and those with Pr, Nd or a noble gas.", "properties": {"valence offset": {"bar": "missed, with a mean error in a change of 0.92 eV, against a bar of 0.35 and 1.76 for predicting no change", "least_change_taken_as_resolved": "0.95 eV"}, "conduction offset": {"bar": "missed, with a mean error in a change of 0.70 eV, against a bar of 0.35 and 1.42 for predicting no change", "least_change_taken_as_resolved": "0.95 eV"}}}, "warnings": ["HfZrO₄ is a small ordered cell, which stands for a crystal whose mixed atoms are usually disordered. Its gap and band edges may differ from a random one's by a few tenths of an eV.", "Nothing tests how far the two crystals would react in time, or whether this interface could be grown. Other faces, endings or oxygen contents can give very different values."], "substrate": {"formula": "HfZrO4", "space_group": "P-1", "lattice_lengths_A": [5.118, 5.194, 5.295], "face": "(110)", "cells_in_the_ending": 1, "outer_planes_before_relaxing": "ZrO₃, Hf at 0.5 Å, O at 0.8 Å, O at 1.5 Å", "on_the_relaxed_bare_face": "each element's outermost atom lies at a depth of 0.0 Å for O, 0.4 Å for Zr and 0.5 Å for Hf", "hse06_gap_eV": 5.37, "r2scan_rvv10_gap_without_spin_orbit_coupling_eV": 4.29, "spin_orbit_coupling_included": true, "bare_ionisation_energy_eV": 6.95, "bare_electron_affinity_eV": 1.58}, "film": {"formula": "Te", "space_group": "P3_121", "lattice_lengths_A": [4.467, 4.467, 5.95], "face": "(10-10)", "cells_in_the_ending": 1, "outer_planes_before_relaxing": "Te, Te at 1.0 Å, Te at 2.1 Å", "note": "The lattice lengths are the unstrained crystal's, and the bare levels the strained film's.", "hse06_gap_eV": 0.41, "r2scan_rvv10_gap_without_spin_orbit_coupling_eV": 0.34, "spin_orbit_coupling_included": true, "bare_ionisation_energy_eV": 4.61, "bare_electron_affinity_eV": 4.2}, "fit": "3 cells of Te(10-10) on 2 of HfZrO₄(110), with [1-213] along [1-10], in 76.6 Å² and 174 atoms; the film is strained by +0.9% and −4.7% in the plane and +3.6% along its normal", "values": {"valence_offset_eV": 2.46, "conduction_offset_eV": -2.5, "work_of_separation_J_per_m2": 0.45, "shortest_distance_across_A": 2.7, "interface_dipole_eV": 0.12, "alignment": "straddling (type I), with the lower conduction edge in Te and the higher valence edge in Te"}, "standard_errors": {}, "definitions": {"valence_offset_eV": "The film's valence edge less the substrate's.", "conduction_offset_eV": "The film's conduction edge less the substrate's.", "work_of_separation_J_per_m2": "The energy to part the interface into two relaxed slabs, with the film still strained.", "shortest_distance_across_A": "The shortest distance between an atom of the substrate and one of the film.", "interface_dipole_eV": "How far joining raises the film's levels against the substrate's, from where a common vacuum level puts them."}, "search": ["the learned potential PET-MAD, with D3's dispersion, relaxed 32 placings, and has a work of separation of 0.47 J/m² for this one", "HfZrO₄ ends, before relaxing and in one cell of its face, in ZrO₃, Hf at 0.5 Å, O at 0.8 Å, O at 1.5 Å", "Te ends, before relaxing and in one cell of its face, in Te, Te at 1.0 Å, Te at 2.1 Å", "HfZrO₄'s indices are on its ordered cell's axes, and its (110) is the (110) face of its parent baddeleyite", "Te is chiral, and the search may have laid it in either hand"], "other_endings": [], "bonding": "shortest distance across 2.70 Å (Te–O, the film's atom first); contacts within 1.17 times their covalent radii and 0.7 Å of both atoms' shortest: Te–Zr 1.3 per nm² at 3.11 Å", "structure": {"cell_A": [[0.821, 7.237, 0.0], [-10.589, 0.0, 0.0], [0.0, 0.0, 56.0]], "symbols": "O O O Zr Hf O O Hf Zr O O O O O O Zr Hf O O Hf Zr O O O O O O Zr Hf O O Hf Zr O O O O O O Zr Hf O O Hf Zr O O O O O O Zr Hf O O Hf Zr O O O O O O Zr Hf O O Hf Zr O O O O O O Zr Hf O O Hf Zr O O O O O O Zr Hf O O Hf Zr O O O O O O Zr Hf O O Hf Zr O O O O O O Zr Hf O O Hf Zr O O O Te Te Te Te Te Te Te Te Te Te Te Te Te Te Te Te Te Te Te Te Te Te Te Te Te Te Te Te Te Te Te Te Te Te Te Te Te Te Te Te Te Te Te Te Te Te Te Te Te Te Te Te Te Te", "substrate_atoms": 120, "positions_from_the_learned_potential_A": [[-2.73, 4.17, 7.28], [-0.22, 4.26, 7.33], [-3.02, 7.14, 7.41], [-1.39, 2.58, 7.65], [-1.48, 5.89, 7.79], [-1.25, 0.48, 7.61], [-5.01, 2.27, 8.77], [-4.04, 4.07, 8.91], [-4.87, 0.23, 9.05], [-2.39, 2.7, 9.3], [-0.02, 5.78, 9.37], [-2.64, 5.69, 9.48], [-3.68, 0.66, 10.84], [-1.04, 0.75, 10.91], [-4.04, 3.63, 10.99], [-1.41, 6.22, 11.15], [-2.33, 2.38, 11.34], [-1.41, 4.19, 11.58], [0.34, 5.94, 12.31], [-4.9, 0.52, 12.62], [0.33, 3.95, 12.8], [-2.32, 6.56, 12.92], [-0.9, 2.16, 13.02], [-3.54, 2.22, 13.07], [-3.68, 4.41, 14.47], [-1.04, 4.47, 14.52], [-4.91, 0.07, 14.62], [-2.26, 2.68, 14.74], [-2.33, 6.11, 14.93], [-2.27, 0.68, 15.24], [-0.5, 2.43, 15.93], [0.39, 4.24, 16.24], [-0.5, 0.43, 16.43], [-3.16, 3.04, 16.55], [-0.91, 5.88, 16.64], [-3.56, 5.94, 16.69], [-4.52, 0.89, 18.1], [-1.87, 0.95, 18.15], [0.38, 3.79, 18.24], [-2.28, 6.4, 18.36], [-3.17, 2.59, 18.55], [-2.29, 4.4, 18.86], [-0.54, 6.16, 19.58], [-0.44, 0.73, 19.84], [-0.54, 4.12, 20.02], [-3.18, 6.75, 20.19], [-1.73, 2.36, 20.26], [-4.38, 2.44, 20.34], [-4.58, 4.67, 21.67], [-1.91, 4.59, 21.79], [-0.39, 0.4, 21.87], [-3.16, 2.89, 22.13], [-3.17, 6.29, 22.24], [-3.07, 0.86, 22.48], [-1.44, 2.64, 23.49], [-0.42, 4.46, 23.38], [-1.35, 0.52, 23.58], [-4.16, 3.28, 23.78], [-1.71, 6.06, 23.83], [-4.47, 6.2, 23.87], [-8.02, 4.17, 7.28], [-5.51, 4.26, 7.33], [-8.31, 7.14, 7.41], [-6.69, 2.58, 7.65], [-6.78, 5.89, 7.79], [-6.55, 0.48, 7.61], [-10.31, 2.27, 8.77], [-9.34, 4.07, 8.91], [-10.16, 0.23, 9.05], [-7.68, 2.7, 9.3], [-5.31, 5.78, 9.37], [-7.94, 5.69, 9.48], [-8.98, 0.66, 10.84], [-6.34, 0.75, 10.91], [-9.34, 3.63, 10.99], [-6.7, 6.22, 11.15], [-7.63, 2.38, 11.34], [-6.7, 4.19, 11.58], [-4.96, 5.94, 12.31], [-10.19, 0.52, 12.62], [-4.96, 3.95, 12.8], [-7.62, 6.56, 12.92], [-6.19, 2.16, 13.02], [-8.84, 2.22, 13.07], [-8.98, 4.41, 14.47], [-6.33, 4.47, 14.52], [-10.2, 0.07, 14.62], [-7.56, 2.68, 14.74], [-7.63, 6.11, 14.93], [-7.57, 0.68, 15.24], [-5.79, 2.43, 15.93], [-4.91, 4.24, 16.24], [-5.8, 0.43, 16.43], [-8.45, 3.04, 16.55], [-6.21, 5.88, 16.64], [-8.85, 5.94, 16.69], [-9.81, 0.89, 18.1], [-7.16, 0.95, 18.15], [-4.92, 3.79, 18.24], [-7.57, 6.4, 18.36], [-8.46, 2.59, 18.55], [-7.58, 4.4, 18.86], [-5.82, 6.16, 19.57], [-5.73, 0.73, 19.84], [-5.82, 4.13, 20.02], [-8.48, 6.74, 20.18], [-7.02, 2.36, 20.26], [-9.67, 2.44, 20.32], [-9.87, 4.64, 21.67], [-7.2, 4.59, 21.76], [-5.71, 0.37, 21.87], [-8.46, 2.89, 22.07], [-8.48, 6.28, 22.25], [-8.37, 0.86, 22.46], [-6.72, 2.62, 23.4], [-5.73, 4.46, 23.36], [-6.68, 0.53, 23.57], [-9.4, 3.29, 23.77], [-7.0, 6.07, 23.79], [-9.77, 6.15, 23.86], [-4.92, 3.4, 48.72], [-5.36, 0.84, 47.74], [-2.82, 0.2, 46.6], [-6.58, 2.12, 44.62], [-3.26, 1.96, 43.56], [-3.7, 6.14, 42.48], [-4.63, 3.33, 40.61], [-5.17, 0.75, 39.55], [-2.62, 0.11, 38.47], [-6.53, 2.12, 36.6], [-3.26, 1.96, 35.54], [-3.7, 6.14, 34.46], [-4.63, 3.33, 32.59], [-5.17, 0.75, 31.53], [-2.62, 0.08, 30.45], [-6.47, 2.09, 28.37], [-3.26, 1.91, 27.43], [-3.43, 5.91, 26.37], [-1.12, 5.81, 48.72], [-1.55, 3.25, 47.74], [-9.61, 2.61, 46.6], [-2.78, 4.53, 44.62], [-10.05, 4.37, 43.56], [-0.72, 1.32, 42.48], [-0.83, 5.74, 40.61], [-1.36, 3.16, 39.55], [-9.41, 2.53, 38.47], [-2.73, 4.53, 36.6], [-10.05, 4.37, 35.54], [-0.72, 1.32, 34.46], [-0.83, 5.74, 32.59], [-1.36, 3.16, 31.53], [-9.42, 2.5, 30.46], [-2.64, 4.45, 28.6], [-10.05, 4.29, 27.28], [-0.67, 1.33, 26.48], [-8.72, 0.99, 48.72], [-8.34, 5.66, 47.74], [-5.8, 5.02, 46.6], [-9.57, 6.95, 44.62], [-6.25, 6.78, 43.56], [-7.51, 3.73, 42.48], [-8.43, 0.91, 40.61], [-8.15, 5.57, 39.55], [-5.6, 4.94, 38.47], [-9.52, 6.94, 36.6], [-6.25, 6.78, 35.54], [-7.51, 3.73, 34.46], [-8.43, 0.91, 32.59], [-8.15, 5.57, 31.53], [-5.62, 4.92, 30.45], [-9.39, 6.78, 28.37], [-5.94, 6.74, 27.16], [-7.67, 3.27, 26.15]], "relaxed_positions_A": [[-2.73, 4.17, 7.28], [-0.22, 4.26, 7.33], [-3.02, 7.14, 7.41], [-1.39, 2.58, 7.65], [-1.48, 5.89, 7.79], [-1.25, 0.48, 7.61], [-5.01, 2.27, 8.77], [-4.04, 4.07, 8.91], [-4.87, 0.23, 9.05], [-2.39, 2.7, 9.3], [-0.02, 5.78, 9.37], [-2.64, 5.69, 9.48], [-3.68, 0.66, 10.84], [-1.04, 0.75, 10.91], [-4.04, 3.63, 10.99], [-1.41, 6.22, 11.15], [-2.33, 2.38, 11.34], [-1.41, 4.19, 11.58], [0.34, 5.94, 12.31], [-4.9, 0.52, 12.62], [0.33, 3.95, 12.8], [-2.32, 6.56, 12.92], [-0.9, 2.16, 13.02], [-3.54, 2.22, 13.07], [-3.68, 4.41, 14.47], [-1.04, 4.47, 14.52], [-4.91, 0.07, 14.62], [-2.26, 2.68, 14.74], [-2.33, 6.11, 14.93], [-2.27, 0.68, 15.24], [-0.5, 2.43, 15.93], [0.39, 4.24, 16.24], [-0.5, 0.43, 16.43], [-3.16, 3.04, 16.55], [-0.91, 5.88, 16.64], [-3.56, 5.94, 16.69], [-4.52, 0.89, 18.1], [-1.87, 0.95, 18.15], [0.38, 3.79, 18.24], [-2.28, 6.4, 18.36], [-3.17, 2.59, 18.55], [-2.29, 4.4, 18.86], [-0.52, 6.15, 19.58], [-0.44, 0.72, 19.85], [-0.54, 4.12, 20.02], [-3.17, 6.75, 20.19], [-1.73, 2.35, 20.26], [-4.38, 2.45, 20.34], [-4.57, 4.67, 21.67], [-1.89, 4.6, 21.78], [-0.39, 0.4, 21.87], [-3.15, 2.9, 22.11], [-3.17, 6.3, 22.23], [-3.06, 0.86, 22.47], [-1.43, 2.65, 23.48], [-0.42, 4.47, 23.38], [-1.36, 0.53, 23.58], [-4.16, 3.28, 23.76], [-1.72, 6.06, 23.84], [-4.48, 6.2, 23.87], [-8.02, 4.17, 7.28], [-5.51, 4.26, 7.33], [-8.31, 7.14, 7.41], [-6.69, 2.58, 7.65], [-6.78, 5.89, 7.79], [-6.55, 0.48, 7.61], [-10.31, 2.27, 8.77], [-9.34, 4.07, 8.91], [-10.16, 0.23, 9.05], [-7.68, 2.7, 9.3], [-5.31, 5.78, 9.37], [-7.94, 5.69, 9.48], [-8.98, 0.66, 10.84], [-6.34, 0.75, 10.91], [-9.34, 3.63, 10.99], [-6.7, 6.22, 11.15], [-7.63, 2.38, 11.34], [-6.7, 4.19, 11.58], [-4.96, 5.94, 12.31], [-10.19, 0.52, 12.62], [-4.96, 3.95, 12.8], [-7.62, 6.56, 12.92], [-6.19, 2.16, 13.02], [-8.84, 2.22, 13.07], [-8.98, 4.41, 14.47], [-6.33, 4.47, 14.52], [-10.2, 0.07, 14.62], [-7.56, 2.68, 14.74], [-7.63, 6.11, 14.93], [-7.57, 0.68, 15.24], [-5.79, 2.43, 15.93], [-4.91, 4.24, 16.24], [-5.8, 0.43, 16.43], [-8.45, 3.04, 16.55], [-6.21, 5.88, 16.64], [-8.85, 5.94, 16.69], [-9.81, 0.89, 18.1], [-7.16, 0.95, 18.15], [-4.92, 3.79, 18.24], [-7.57, 6.4, 18.36], [-8.46, 2.59, 18.55], [-7.58, 4.4, 18.86], [-5.81, 6.15, 19.57], [-5.73, 0.73, 19.85], [-5.82, 4.13, 20.02], [-8.47, 6.74, 20.18], [-7.03, 2.35, 20.27], [-9.67, 2.44, 20.33], [-9.86, 4.64, 21.67], [-7.2, 4.59, 21.76], [-5.71, 0.37, 21.87], [-8.45, 2.89, 22.07], [-8.48, 6.29, 22.25], [-8.37, 0.87, 22.46], [-6.73, 2.63, 23.41], [-5.73, 4.46, 23.36], [-6.68, 0.54, 23.57], [-9.38, 3.32, 23.78], [-7.01, 6.07, 23.79], [-9.78, 6.17, 23.86], [-4.96, 3.28, 48.54], [-5.4, 0.72, 47.57], [-2.86, 0.07, 46.43], [-6.63, 2.0, 44.45], [-3.31, 1.83, 43.39], [-3.74, 6.02, 42.31], [-4.67, 3.2, 40.44], [-5.21, 0.62, 39.38], [-2.66, -0.01, 38.3], [-6.57, 2.0, 36.43], [-3.31, 1.83, 35.37], [-3.74, 6.02, 34.29], [-4.67, 3.2, 32.42], [-5.21, 0.62, 31.36], [-2.62, 0.01, 30.31], [-6.47, 2.12, 28.29], [-3.32, 1.89, 27.42], [-3.46, 5.9, 26.35], [-1.16, 5.69, 48.54], [-1.6, 3.13, 47.57], [-9.65, 2.49, 46.43], [-2.82, 4.41, 44.45], [-10.09, 4.24, 43.39], [-0.76, 1.2, 42.31], [-0.87, 5.61, 40.44], [-1.4, 3.04, 39.38], [-9.45, 2.4, 38.3], [-2.77, 4.41, 36.43], [-10.09, 4.24, 35.37], [-0.76, 1.2, 34.29], [-0.87, 5.61, 32.42], [-1.4, 3.04, 31.36], [-9.4, 2.42, 30.33], [-2.7, 4.45, 28.58], [-10.12, 4.28, 27.33], [-0.67, 1.34, 26.5], [-8.76, 0.87, 48.54], [-8.38, 5.54, 47.57], [-5.84, 4.9, 46.43], [-9.61, 6.82, 44.45], [-6.29, 6.65, 43.39], [-7.55, 3.61, 42.31], [-8.48, 0.79, 40.44], [-8.19, 5.45, 39.38], [-5.64, 4.81, 38.3], [-9.56, 6.82, 36.43], [-6.29, 6.65, 35.37], [-7.55, 3.61, 34.29], [-8.48, 0.79, 32.42], [-8.19, 5.45, 31.36], [-5.61, 4.84, 30.32], [-9.42, 6.79, 28.38], [-5.98, 6.78, 27.1], [-7.79, 3.28, 26.08]], "largest_force_eV_per_A": 0.041}, "run_times": ["structure search with the learned potential PET-MAD and D3 (174 atoms): 303 s on 16 vCPUs (AMD EPYC).", "r²SCAN+rVV10 potentials and edges of a bulk crystal in our DFT code, 2 runs (3 to 12 atoms): 4 to 6 s each on 16 vCPUs (AMD EPYC).", "HSE06 band edges of a bulk crystal in our DFT code, 2 runs (3 to 12 atoms): 7 to 9 s each on 16 vCPUs (AMD EPYC).", "r²SCAN+rVV10 relaxation of a slab in our DFT code, 3 runs (54 to 174 atoms): 108 to 659 s each on 16 vCPUs (AMD EPYC, Intel Xeon).", "r²SCAN+rVV10 single point of a slab in our DFT code, 3 runs (54 to 174 atoms): 40 to 497 s each on 16 vCPUs (AMD EPYC)."]}